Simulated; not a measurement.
{"formula": "Ag5Sn2Se7", "space_group": "C2", "property": "orbital make-up of the electronic states", "method": {"name": "r²SCAN+rVV10, with Löwdin's projections of the states", "program": "our DFT code", "known_error": "In our tests on 61 crystals, our DFT code and VASP agreed within 0.05 eV on a centre and 1 point on a share nine times in ten, but another choice of orbitals often changes a share by 10 to 60% of itself, and typically moves a centre by 0.1 eV, or by 0.3 for an early metal's d and 0.7 for a metal's p."}, "notes": ["Our DFT code projects the states on free atoms' orbitals, made orthogonal by Löwdin's method, and our own script averages over energy, so counts and shares are approximate.", "A shell's centre is the mean energy of the middle 80% of its filled states, over all its element's atoms, and its marks are the means around their 10% and 90% points. Its count includes its share of the bonds, so a formally empty shell has one too.", "Energies are from the Fermi level, and states are counted down to −12 eV, or −17 for Sn 5s, Sn 5p and Se 4p. A shell may have gaps between its marks, so its centre is a mean and needn't be a level. Weight in a distant band can pull a mark far out, and the centre too.", "Densities of states are of both spins, and are converged to about 5%, except beside narrow peaks and in dips. Those at the Fermi level are averaged over about 0.1 eV, so beside a steep edge they take in its tail.", "The rest of the states lies in shells that aren't named, such as most elements' outer s, or in no orbital, as between the atoms. Most metals' empty p shells aren't projected on, so their neighbours' counts and shares take in part of that weight.", "These states are calculated without spin–orbit coupling, which would split Se 4p and Sn 5p."], "values": {"filled_shells": {"Ag 4d": {"electrons_per_atom": 9.8, "centre_eV": -3.48, "lower_mark_eV": -4.5, "upper_mark_eV": -1.6}, "Sn 5s": {"electrons_per_atom": 1.3, "centre_eV": -8.22, "lower_mark_eV": -13.7, "upper_mark_eV": -4.9}, "Sn 5p": {"electrons_per_atom": 2.0, "centre_eV": null, "lower_mark_eV": null, "upper_mark_eV": -1.7}, "Se 4p": {"electrons_per_atom": 4.7, "centre_eV": -2.85, "lower_mark_eV": -5.1, "upper_mark_eV": -0.5}}, "states_at_the_fermi_level_per_eV_per_atom": 0.43, "mean_states_per_eV_per_atom_in_ranges_from_the_fermi_level": {"−1.5 to 0 eV": 0.75, "−0.3 to 0 eV": 0.59, "0 to 0.3 eV": 0.24, "0 to 1.5 eV": 0.084}, "shares_at_the_fermi_level_percent": {"Se 4p": 70, "Ag 4d": 25, "Sn 5p": 1, "the rest": 3}, "states_at_the_fermi_level_per_eV_per_atom_of_its_element": {"Ag 4d": 0.31, "Sn 5s": 0.008, "Sn 5p": 0.036, "Se 4p": 0.6}}, "structure": {"cell": {"a": 13.262, "b": 6.12, "c": 9.388, "beta": 98.72}, "sites": [["Ag", "2a", 0, 0, 0], ["Ag", "4c", 0.1402, 0.0339, 0.4334], ["Ag", "4c", 0.2051, 0.5285, 0.1391], ["Sn", "4c", 0.0755, 0.5044, 0.719], ["Se", "2b", 0, 0.7548, 0.5], ["Se", "4c", 0.0672, 0.269, 0.2119], ["Se", "4c", 0.1458, 0.7721, 0.9164], ["Se", "4c", 0.2194, 0.2789, 0.6455]], "relaxed_in": "r²SCAN+rVV10", "starting_structure": "a guess, made by putting other elements into another crystal's structure, and relaxing or resizing it with learned potentials"}, "ground_state": {"method": "r²SCAN+rVV10", "program": "our DFT code", "energy_above_hull_meV_per_atom": 34, "magnetic_order": "none"}, "notes_on_the_results": {"notes": ["Part of Sn 5p lies far down, among the s bands, which pull its lower mark down to −13.1 eV, and can pull its centre too, which comes out at −5.23 eV, so neither is given as a value.", "Within 1.5 eV of the Fermi level the density of states, per eV and atom and averaged over about 0.1 eV, is highest (0.92) at −1.35 eV. It stays above half of that from −2.73 to −0.03 eV, which reaches beyond those 1.5 eV. Unaveraged, it is under 0.002, as in a gap or a very light band, from about +0.33 to +0.73 eV."]}, "run_times": {"this_property": ["Our DFT code, r²SCAN+rVV10 single point with density of states (14 atoms, 196 k-points, 1,008-point k-mesh for the density of states): 3.1 min on 16 vCPUs (AMD EPYC)."]}}